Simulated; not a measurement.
{"reaction": "Cu(iPr-amd) + CH3CH(CH3)OH → Cu(CH3CH(CH3)O) + HiPr-amd", "what": "Protolysis in the gas: the CH3CH(CH3)O of CH3CH(CH3)OH takes the place of iPr-amd on Cu, and that leaves with its H.", "abbreviations": {"HiPr-amd": "N,N'-diisopropylacetamidine, C8H18N2", "iPr-amd": "N,N'-diisopropylacetamidinate, C8H17N2", "CH3CH(CH3)O": "isopropoxide"}, "about": "One reaction of two uncharged molecules in the gas. The first is a precursor for atomic layer or chemical vapour deposition, a fragment of one or the product of its earlier exchanges, and the other a co-reactant, etchant, by-product or radical that it may meet. Such reactions run where doses overlap, and are only analogues of those on a surface. The reaction was listed by rule, so the same pair may react faster in another way, and its molecules may never have been made. Each is taken as a monomer, though some, such as BH3 and many of Al's, dimerise. Formulas show which atoms are joined, and no multiple bonds.", "method": {"program": "PySCF 2.15.1, in Gaussian basis sets with density fitting. Elements beyond Kr have scalar-relativistic core potentials, and lighter ones no relativity.", "search": "The learned potential OrbMol-v2 searched each molecule's shapes, conformers and spins. It sought the path from random guesses with the bonds half made, and by drawing the free molecules together, and followed each saddle down on both sides. Isomers of one complex are taken to interconvert freely.", "structures": "The lowest few forms of each molecule and the lowest path's saddles were relaxed in ωB97X-D3(BJ), in def2-TZVP with def2-SVP on C and H. So were that path's intermediates, and the reactants' complex and the deepest one where the potential binds them by over 34 kJ/mol, in one whole spin. That functional also gave the harmonic vibrations (by finite differences), the dipoles, the Mayer bond orders and the Hirshfeld charges, whose free atoms are spherical, spin-restricted Hartree–Fock ones.", "energies": "Single points on those structures in def2-TZVPD, with no counterpoise correction. ωB97M-V is the main method, and each molecule has the spin that is lowest in it. Open shells are unrestricted, and so is a singlet saddle, pair's complex or molecule with a partly filled d shell, where ωB97X-D3(BJ) finds that lower. Those states were tested for stability only in that functional, from which the others start. The d⁰ molecules of Cr, Ru and Os were tested too, unless a doubt says otherwise, but are taken as open shells only where all four functionals prefer that by 8 kJ/mol or more, since exact exchange favours it. Other singlet molecules are restricted and untested. r²SCAN has no exact exchange, and usually puts barriers too low. Spin–orbit coupling is left out, but for the levels of free O, OH and halogen atoms, which are from separate first-order PBE0 runs in our DFT code.", "thermal_terms": "Ideal gases at 1 bar, of rigid rotors with unscaled harmonic vibrations, each in one conformer. The entropy of modes under about 100 cm⁻¹ is damped by Grimme's formula. All the methods share these terms.", "rates": "Transition-state theory from the free reactants over each saddle, with Eckart's tunnelling. That is in series with their meeting, as hard spheres 5 Å across, and with the products' parting, by detailed balance with such a meeting (or for a single product, with its falling apart at kT/h). They're forward rates, in the limit of high pressure, with any complex in a steady state. An error of 10 kJ/mol changes one eightfold at 300 °C. The shared entropies' error can be tenfold too, and isn't in the spread."}, "known_errors": ["Against measurements on small molecules, ωB97M-V missed three of our five marks. Its reaction enthalpies are off by 7 kJ/mol on average (8%) in 27 cases with no transition metal, which passed, and by 20 (24%) in 14 with one, which missed. Its 16 rates of abstraction are off threefold on average, which passed. Its 12 other rates are off twentyfold, and their changes between like cases by 106%, which missed. The worst are its only two of transition metals: Ti(NMe2)4 with NH3 is ten million times too slow, for no known reason, and Fe(CO)4 with H2, which changes spin, 20,000 times too fast. Its 20 activation energies are off by 7 kJ/mol (42%), which missed. In that order CCSD(T), which lacks that Ti case, is off by 6%, 16%, elevenfold, eightfold and 21%. Four more cases have no calculated rate. Nearly all the rates are of silanes and germanes, and none is of Mo, W, Ru, Rh or Ir, nor of an exchange between centres, a silylation, an addition to an oxo or a transfer of O.", "In 47 random cases with a rate, most of them small, a separate search from other random starts gave one over ten times higher in 1 (2%), by 300,000 times, and over ten times lower in 2.", "DFT refines only the potential's lowest saddle for a stage, unless that fails. "], "molecules": {"Cu(iPr-amd)": {"spin": "singlet", "reacting_bonds": ["Cu–N 2.02 Å, order 0.49; summed over that group's 2 donor atoms, 0.97"], "charges_e": ["Cu +0.36"], "dipole_D": 0.46, "symmetry_number": 2}, "CH3CH(CH3)OH": {"spin": "singlet", "reacting_bonds": ["H–O 0.96 Å, order 0.98"], "dipole_D": 1.7, "symmetry_number": 1}, "Cu(CH3CH(CH3)O)": {"spin": "singlet", "reacting_bonds": ["Cu–O 1.80 Å, order 0.83"], "charges_e": ["Cu +0.41"], "dipole_D": 3.99, "symmetry_number": 1}, "HiPr-amd": {"spin": "singlet", "reacting_bonds": ["H–N 1.01 Å, order 0.98"], "dipole_D": 2.27, "symmetry_number": 1}}, "reaction_enthalpy_at_298_K_kJ_mol": {"ωB97M-V": 50.1, "PW6B95-D3(BJ)": 49.5, "PBE0-D3(BJ)": 49.7, "r²SCAN-D4": 43.4, "range": "6.7 kJ/mol, 14% of their mean size", "signs": "agree"}, "of_which_zero_point_kJ_mol": 1.8, "reaction_entropy_at_298_K_J_mol_K": 6.5, "ωB97M-V_reaction_free_energy_at_1_bar_kJ_mol": {"100 °C": 47.8, "200 °C": 47.3, "300 °C": 46.9, "400 °C": 46.5}, "paths": [{"whole_spin": "singlet", "tries": 88, "path": "The lowest found. A lower one may exist.", "stages": [{"no_barrier": "On the potential the free reactants can fall together into the products' complex with no barrier. ωB97X-D3(BJ) single points at 27 places on that approach, from +5 to -158 kJ/mol over those molecules in their lowest spins, show none over 4 kJ/mol, though one between two of them wouldn't show, and that functional and basis tend to bind more than ωB97M-V does."}], "lowest_complexes_found": [{"what": "the products' complex", "enthalpy_over_the_free_reactants_at_298_K_kJ_mol": {"ωB97M-V": -144.3, "PW6B95-D3(BJ)": -144.5, "PBE0-D3(BJ)": -150.4, "r²SCAN-D4": -177.2, "range": "32.9 kJ/mol, 21% of their mean size", "signs": "agree"}, "entropy_at_298_K_J_mol_K": -180.5, "parting": ["Cu–N 1.91 Å, order 0.60", "H–O 5.55 Å, order 0.00"], "forming": ["Cu–O 1.81 Å, order 0.84", "H–N 1.01 Å, order 0.98"], "charge_on_the_first_reactants_atoms_e": 0.37}, {"what": "the reactants' complex", "enthalpy_over_the_free_reactants_at_298_K_kJ_mol": {"ωB97M-V": -91.7, "PW6B95-D3(BJ)": -86.1, "PBE0-D3(BJ)": -96.8, "r²SCAN-D4": -109.3, "range": "23.2 kJ/mol, 24% of their mean size", "signs": "agree"}, "entropy_at_298_K_J_mol_K": -188.3, "parting": ["Cu–N 1.90 Å, order 0.66; summed over that group's 2 donor atoms, 0.69", "H–O 1.06 Å, order 0.74"], "forming": ["Cu–O 1.99 Å, order 0.43", "H–N 1.59 Å, order 0.22"], "charge_on_the_first_reactants_atoms_e": 0.03}]}], "rates": {"no_saddle": "The methods enter only by the reaction's free energy, so their agreement says nothing of the rate's error.", "°C": [100, 200, 300, 400], "log10_rate_constant_cm3_per_molecule_and_s": {"ωB97M-V": [-16.3, -14.7, -13.7, -13.0], "PW6B95-D3(BJ)": [-16.2, -14.7, -13.7, -13.0], "PBE0-D3(BJ)": [-16.2, -14.7, -13.7, -13.0], "r²SCAN-D4": [-15.3, -14.0, -13.1, -12.5], "range": [1.0, 0.7, 0.6, 0.5]}, "ωB97M-V_log10_chance_per_collision": [-6.8, -5.3, -4.4, -3.7], "ωB97M-V_limited_at_300_°C_by": "the products' parting, so this is only a ceiling, and the need to line up can make the real rate far lower"}, "doubts": ["Some of these results are doubtful; see the notes after them."], "notes_on_the_results": {"doubts": ["At 100 °C and 1 bar a complex's free energy in ωB97M-V is 76 kJ/mol under both the free reactants' and the products'. So once collisions have cooled it the pair can be held there, and the products may come far more slowly than this rate, which counts only free reactants."]}, "run_times": ["search over shapes, conformers and spins, with the learned potential OrbMol-v2, 2 runs (28 atoms): 116 to 158 s each on 16 vCPUs (AMD EPYC).", "ωB97X-D3(BJ) relaxations and vibrations, and single points in four functionals, in PySCF (28 atoms): 2,602 s on 16 vCPUs (AMD EPYC).", "search over shapes, conformers and spins, with the learned potential OrbMol-v2, 2 runs (12 atoms): 19 to 22 s each on 4 vCPUs (AMD EPYC).", "ωB97X-D3(BJ) relaxations and vibrations, and single points in four functionals, in PySCF (12 atoms): 201 s on 4 vCPUs (AMD EPYC).", "ωB97X-D3(BJ) relaxations and vibrations, and single points in four functionals, in PySCF, 2 runs (12 to 28 atoms): 220 to 2,157 s each on 8 vCPUs (AMD EPYC).", "search for a reaction's path, with the learned potential OrbMol-v2 (40 atoms): 3,116 s on 16 vCPUs (AMD EPYC).", "ωB97X-D3(BJ) single points along a path, in PySCF (40 atoms): 3,888 s on 16 vCPUs (AMD EPYC).", "ωB97X-D3(BJ) relaxation of a complex, its vibrations, and single points in four functionals, in PySCF, 2 runs (40 atoms): 8,385 to 11,394 s each on 16 vCPUs (AMD EPYC)."]}